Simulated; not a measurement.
{"series": "Interstitials diffusing along the (011) twin boundary of NiSi (MnP type)", "what_changes": "the moving element", "about": "These values are gathered from the members' own records, and the series may have further members that aren't given here. A pair of members is compared in the methods that have both. The methods disagree on it if two put it in opposite orders, each by more than any stated margin, and it's otherwise too close to tell if one is within that margin. Signs are counted likewise. A percentage is null where the mean size is within the margin. Agreement between methods doesn't show that they're right.", "quantities": [{"quantity": "migration barrier in the easiest direction, in eV", "methods_and_checks": ["r²SCAN forms and saddles in the DFT code, from a learned potential's search, with the other methods as single points on those structures, scaled to their own lattices. They're at 0 K, with one defect in a small periodic cell. Each migration barrier counts from the lowest state in its own cell, so a boundary that binds the mover can have a higher one than the crystal and still carry more. A migration barrier leaves out the cost of forming the defect. Antisites weren't sought beside a guest, while one of the host's own defects stands for any small group that was found with that atom less or more. Too few measurements could be compared to pass or fail our migration barriers in conducting compounds. The mean error of r²SCAN was 1.56 eV for 3 loosely measured activation energies of guests in films of TiN (205% of their size, with all of ours too high). Such measurements disagree widely, and a film may have open gaps between its grains."], "members": [{"member": "H as an interstitial", "r²SCAN": 0.46, "PBEsol": 0.54, "RPBE": 0.42}, {"member": "B as an interstitial", "r²SCAN": 0.56, "PBEsol": 0.5, "RPBE": 0.52}, {"member": "C as an interstitial", "r²SCAN": 1.39, "PBEsol": 1.37, "RPBE": 1.21}, {"member": "N as an interstitial", "note": "For N as an interstitial, at the boundary: its lowest form also has Ni of the clean cell over 0.7 Å from any site, as when the guest pushes an atom aside or takes its place. Its routes don't pass that form, so its barriers assume equilibrium between the forms, and leaving it may take more.", "r²SCAN": 1.26, "PBEsol": 1.08, "RPBE": 1.06}, {"member": "O as an interstitial", "note": "For O as an interstitial, at the boundary: its lowest form also has Ni of the clean cell over 0.7 Å from any site, as when the guest pushes an atom aside or takes its place. Its routes don't pass that form, so its barriers assume equilibrium between the forms, and leaving it may take more.", "r²SCAN": 1.13, "PBEsol": 1.09, "RPBE": 1.01}, {"member": "F as an interstitial", "note": "For F as an interstitial, at the boundary: its lowest form also has Ni of the clean cell over 0.7 Å from any site, as when the guest pushes an atom aside or takes its place.", "r²SCAN": 0.71, "PBEsol": 0.69, "RPBE": 0.62}, {"member": "the Si interstitial", "note": "At the boundary its lowest form is Si on Ni and what that has displaced, which in r²SCAN is 0.41 eV under the lowest listed one with no antisite. In the perfect crystal its lowest form is Si on Ni and what that has displaced, which in r²SCAN is 0.69 eV under the lowest listed one with no antisite. For the Si interstitial, at the boundary: its lowest form has an atom on another element's site, and might come apart.", "r²SCAN": 0.88, "PBEsol": 0.88, "RPBE": 0.74}, {"member": "the Ni interstitial", "r²SCAN": 1.29, "PBEsol": 1.19, "RPBE": 1.14}], "agreement": {"margin": 0.05, "all methods": {"on_each_member's_sign": {"agree": 8, "disagree": 0}, "on_each_pair's_order": {"agree": 25, "disagree": 0, "too_close_to_tell": 3}}, "PBEsol against r²SCAN": {"on_each_member's_sign": {"agree": 8, "disagree": 0}, "on_each_pair's_order": {"agree": 25, "disagree": 0, "too_close_to_tell": 3}, "mean_difference": -0.0425, "mean_absolute_difference_as_percent_of_the_mean_size": 6.5, "mean_absolute_difference_in_changes_between_members_as_percent_of_their_mean_size": 20.4}, "RPBE against r²SCAN": {"on_each_member's_sign": {"agree": 8, "disagree": 0}, "on_each_pair's_order": {"agree": 26, "disagree": 0, "too_close_to_tell": 2}, "mean_difference": -0.12, "mean_absolute_difference_as_percent_of_the_mean_size": 12.5, "mean_absolute_difference_in_changes_between_members_as_percent_of_their_mean_size": 16.7}}}, {"quantity": "segregation energy of the lowest state, in eV (negative where it's bound)", "methods_and_checks": ["r²SCAN forms and saddles in the DFT code, from a learned potential's search, with the other methods as single points on those structures, scaled to their own lattices. They're at 0 K, with one defect in a small periodic cell. Each migration barrier counts from the lowest state in its own cell, so a boundary that binds the mover can have a higher one than the crystal and still carry more. A migration barrier leaves out the cost of forming the defect. Antisites weren't sought beside a guest, while one of the host's own defects stands for any small group that was found with that atom less or more. Too few measurements could be compared to pass or fail our migration barriers in conducting compounds. The mean error of r²SCAN was 1.56 eV for 3 loosely measured activation energies of guests in films of TiN (205% of their size, with all of ours too high). Such measurements disagree widely, and a film may have open gaps between its grains."], "members": [{"member": "H as an interstitial", "r²SCAN": -0.12, "PBEsol": -0.11, "RPBE": -0.11}, {"member": "B as an interstitial", "r²SCAN": -0.5, "PBEsol": -0.36, "RPBE": -0.46}, {"member": "C as an interstitial", "r²SCAN": -0.66, "PBEsol": -0.65, "RPBE": -0.59}, {"member": "N as an interstitial", "note": "For N as an interstitial, at the boundary: its lowest form also has Ni of the clean cell over 0.7 Å from any site, as when the guest pushes an atom aside or takes its place. Its routes don't pass that form, so its barriers assume equilibrium between the forms, and leaving it may take more.", "r²SCAN": -0.48, "PBEsol": -0.41, "RPBE": -0.42}, {"member": "O as an interstitial", "note": "For O as an interstitial, at the boundary: its lowest form also has Ni of the clean cell over 0.7 Å from any site, as when the guest pushes an atom aside or takes its place. Its routes don't pass that form, so its barriers assume equilibrium between the forms, and leaving it may take more. For O as an interstitial, in the perfect crystal: its lowest form also has Ni of the clean cell over 0.7 Å from any site, as when the guest pushes an atom aside or takes its place. Its routes don't pass that form, so its barriers assume equilibrium between the forms, and leaving it may take more.", "r²SCAN": -0.48, "PBEsol": -0.45, "RPBE": -0.43}, {"member": "F as an interstitial", "note": "For F as an interstitial, at the boundary: its lowest form also has Ni of the clean cell over 0.7 Å from any site, as when the guest pushes an atom aside or takes its place. For F as an interstitial, in the perfect crystal: its route in any direction passes a form with an atom on another element's site, and such routes weren't sought systematically. For F as an interstitial, in the perfect crystal: its lowest form also has Si of the clean cell over 0.7 Å from any site, as when the guest pushes an atom aside or takes its place. Its routes don't pass that form, so its barriers assume equilibrium between the forms, and leaving it may take more.", "r²SCAN": -0.58, "PBEsol": -0.62, "RPBE": -0.53}, {"member": "the Si interstitial", "note": "At the boundary its lowest form is Si on Ni and what that has displaced, which in r²SCAN is 0.41 eV under the lowest listed one with no antisite. In the perfect crystal its lowest form is Si on Ni and what that has displaced, which in r²SCAN is 0.69 eV under the lowest listed one with no antisite. For the Si interstitial, at the boundary: its lowest form has an atom on another element's site, and might come apart. For the Si interstitial, in the perfect crystal: its lowest form has an atom on another element's site, and might come apart. ", "r²SCAN": -0.52, "PBEsol": -0.49, "RPBE": -0.41}, {"member": "the Ni interstitial", "note": "For the Ni interstitial, in the perfect crystal: its route in any direction passes a form with an atom on another element's site, and such routes weren't sought systematically.", "r²SCAN": -0.21, "PBEsol": -0.16, "RPBE": -0.19}], "agreement": {"margin": 0.05, "all methods": {"on_each_member's_sign": {"agree": 8, "disagree": 0}, "on_each_pair's_order": {"agree": 20, "disagree": 0, "too_close_to_tell": 8}}, "PBEsol against r²SCAN": {"on_each_member's_sign": {"agree": 8, "disagree": 0}, "on_each_pair's_order": {"agree": 20, "disagree": 0, "too_close_to_tell": 8}, "mean_difference": 0.0375, "mean_absolute_difference_as_percent_of_the_mean_size": 10.7, "mean_absolute_difference_in_changes_between_members_as_percent_of_their_mean_size": 29.1}, "RPBE against r²SCAN": {"on_each_member's_sign": {"agree": 8, "disagree": 0}, "on_each_pair's_order": {"agree": 22, "disagree": 0, "too_close_to_tell": 6}, "mean_difference": 0.0512, "mean_absolute_difference_as_percent_of_the_mean_size": 11.5, "mean_absolute_difference_in_changes_between_members_as_percent_of_their_mean_size": 17.5}}}, {"quantity": "migration barrier in the easiest direction less the perfect crystal's, in eV", "methods_and_checks": ["r²SCAN forms and saddles in the DFT code, from a learned potential's search, with the other methods as single points on those structures, scaled to their own lattices. They're at 0 K, with one defect in a small periodic cell. Each migration barrier counts from the lowest state in its own cell, so a boundary that binds the mover can have a higher one than the crystal and still carry more. A migration barrier leaves out the cost of forming the defect. Antisites weren't sought beside a guest, while one of the host's own defects stands for any small group that was found with that atom less or more. Too few measurements could be compared to pass or fail our migration barriers in conducting compounds. The mean error of r²SCAN was 1.56 eV for 3 loosely measured activation energies of guests in films of TiN (205% of their size, with all of ours too high). Such measurements disagree widely, and a film may have open gaps between its grains."], "members": [{"member": "H as an interstitial", "r²SCAN": 0.19, "PBEsol": 0.21, "RPBE": 0.16}, {"member": "B as an interstitial", "r²SCAN": -0.39, "PBEsol": -0.49, "RPBE": -0.26}, {"member": "C as an interstitial", "r²SCAN": 0.37, "PBEsol": 0.43, "RPBE": 0.31}, {"member": "N as an interstitial", "note": "For N as an interstitial, at the boundary: its lowest form also has Ni of the clean cell over 0.7 Å from any site, as when the guest pushes an atom aside or takes its place. Its routes don't pass that form, so its barriers assume equilibrium between the forms, and leaving it may take more.", "r²SCAN": 0.37, "PBEsol": 0.34, "RPBE": 0.32}, {"member": "O as an interstitial", "note": "For O as an interstitial, at the boundary: its lowest form also has Ni of the clean cell over 0.7 Å from any site, as when the guest pushes an atom aside or takes its place. Its routes don't pass that form, so its barriers assume equilibrium between the forms, and leaving it may take more. For O as an interstitial, in the perfect crystal: its lowest form also has Ni of the clean cell over 0.7 Å from any site, as when the guest pushes an atom aside or takes its place. Its routes don't pass that form, so its barriers assume equilibrium between the forms, and leaving it may take more.", "r²SCAN": 0.57, "PBEsol": 0.54, "RPBE": 0.5}, {"member": "F as an interstitial", "note": "For F as an interstitial, at the boundary: its lowest form also has Ni of the clean cell over 0.7 Å from any site, as when the guest pushes an atom aside or takes its place. For F as an interstitial, in the perfect crystal: its route in any direction passes a form with an atom on another element's site, and such routes weren't sought systematically. For F as an interstitial, in the perfect crystal: its lowest form also has Si of the clean cell over 0.7 Å from any site, as when the guest pushes an atom aside or takes its place. Its routes don't pass that form, so its barriers assume equilibrium between the forms, and leaving it may take more.", "r²SCAN": 0.04, "PBEsol": 0.23, "RPBE": 0.02}, {"member": "the Si interstitial", "note": "At the boundary its lowest form is Si on Ni and what that has displaced, which in r²SCAN is 0.41 eV under the lowest listed one with no antisite. In the perfect crystal its lowest form is Si on Ni and what that has displaced, which in r²SCAN is 0.69 eV under the lowest listed one with no antisite. For the Si interstitial, at the boundary: its lowest form has an atom on another element's site, and might come apart. For the Si interstitial, in the perfect crystal: its lowest form has an atom on another element's site, and might come apart. ", "r²SCAN": -0.27, "PBEsol": -0.25, "RPBE": -0.31}, {"member": "the Ni interstitial", "note": "For the Ni interstitial, in the perfect crystal: its route in any direction passes a form with an atom on another element's site, and such routes weren't sought systematically.", "r²SCAN": -0.77, "PBEsol": -0.83, "RPBE": -0.73}], "agreement": {"margin": 0.05, "all methods": {"on_each_member's_sign": {"agree": 7, "disagree": 0, "too_close_to_tell": 1}, "on_each_pair's_order": {"agree": 25, "disagree": 0, "too_close_to_tell": 3}}, "PBEsol against r²SCAN": {"on_each_member's_sign": {"agree": 7, "disagree": 0, "too_close_to_tell": 1}, "on_each_pair's_order": {"agree": 26, "disagree": 0, "too_close_to_tell": 2}, "mean_difference": 0.00875, "mean_absolute_difference_as_percent_of_the_mean_size": 17.2, "mean_absolute_difference_in_changes_between_members_as_percent_of_their_mean_size": 18.6}, "RPBE against r²SCAN": {"on_each_member's_sign": {"agree": 7, "disagree": 0, "too_close_to_tell": 1}, "on_each_pair's_order": {"agree": 26, "disagree": 0, "too_close_to_tell": 2}, "mean_difference": -0.0125, "mean_absolute_difference_as_percent_of_the_mean_size": 14.8, "mean_absolute_difference_in_changes_between_members_as_percent_of_their_mean_size": 13.1}}}, {"quantity": "activation energy of that mover's dilute flux in the easiest direction less the perfect crystal's, in eV (with the segregation energy counted)", "methods_and_checks": ["r²SCAN forms and saddles in the DFT code, from a learned potential's search, with the other methods as single points on those structures, scaled to their own lattices. They're at 0 K, with one defect in a small periodic cell. Each migration barrier counts from the lowest state in its own cell, so a boundary that binds the mover can have a higher one than the crystal and still carry more. A migration barrier leaves out the cost of forming the defect. Antisites weren't sought beside a guest, while one of the host's own defects stands for any small group that was found with that atom less or more. Too few measurements could be compared to pass or fail our migration barriers in conducting compounds. The mean error of r²SCAN was 1.56 eV for 3 loosely measured activation energies of guests in films of TiN (205% of their size, with all of ours too high). Such measurements disagree widely, and a film may have open gaps between its grains."], "members": [{"member": "H as an interstitial", "r²SCAN": 0.07, "PBEsol": 0.09, "RPBE": 0.05}, {"member": "B as an interstitial", "r²SCAN": -0.89, "PBEsol": -0.86, "RPBE": -0.72}, {"member": "C as an interstitial", "r²SCAN": -0.3, "PBEsol": -0.22, "RPBE": -0.28}, {"member": "N as an interstitial", "note": "For N as an interstitial, at the boundary: its lowest form also has Ni of the clean cell over 0.7 Å from any site, as when the guest pushes an atom aside or takes its place. Its routes don't pass that form, so its barriers assume equilibrium between the forms, and leaving it may take more.", "r²SCAN": -0.11, "PBEsol": -0.07, "RPBE": -0.09}, {"member": "O as an interstitial", "note": "For O as an interstitial, at the boundary: its lowest form also has Ni of the clean cell over 0.7 Å from any site, as when the guest pushes an atom aside or takes its place. Its routes don't pass that form, so its barriers assume equilibrium between the forms, and leaving it may take more. For O as an interstitial, in the perfect crystal: its lowest form also has Ni of the clean cell over 0.7 Å from any site, as when the guest pushes an atom aside or takes its place. Its routes don't pass that form, so its barriers assume equilibrium between the forms, and leaving it may take more.", "r²SCAN": 0.09, "PBEsol": 0.09, "RPBE": 0.07}, {"member": "F as an interstitial", "note": "For F as an interstitial, at the boundary: its lowest form also has Ni of the clean cell over 0.7 Å from any site, as when the guest pushes an atom aside or takes its place. For F as an interstitial, in the perfect crystal: its route in any direction passes a form with an atom on another element's site, and such routes weren't sought systematically. For F as an interstitial, in the perfect crystal: its lowest form also has Si of the clean cell over 0.7 Å from any site, as when the guest pushes an atom aside or takes its place. Its routes don't pass that form, so its barriers assume equilibrium between the forms, and leaving it may take more.", "r²SCAN": -0.54, "PBEsol": -0.4, "RPBE": -0.5}, {"member": "the Si interstitial", "note": "At the boundary its lowest form is Si on Ni and what that has displaced, which in r²SCAN is 0.41 eV under the lowest listed one with no antisite. In the perfect crystal its lowest form is Si on Ni and what that has displaced, which in r²SCAN is 0.69 eV under the lowest listed one with no antisite. For the Si interstitial, at the boundary: its lowest form has an atom on another element's site, and might come apart. For the Si interstitial, in the perfect crystal: its lowest form has an atom on another element's site, and might come apart. ", "r²SCAN": -0.79, "PBEsol": -0.75, "RPBE": -0.72}, {"member": "the Ni interstitial", "note": "For the Ni interstitial, in the perfect crystal: its route in any direction passes a form with an atom on another element's site, and such routes weren't sought systematically.", "r²SCAN": -0.98, "PBEsol": -0.98, "RPBE": -0.92}], "agreement": {"margin": 0.05, "all methods": {"on_each_member's_sign": {"agree": 7, "disagree": 0, "too_close_to_tell": 1}, "on_each_pair's_order": {"agree": 26, "disagree": 0, "too_close_to_tell": 2}}, "PBEsol against r²SCAN": {"on_each_member's_sign": {"agree": 8, "disagree": 0}, "on_each_pair's_order": {"agree": 27, "disagree": 0, "too_close_to_tell": 1}, "mean_difference": 0.0438, "mean_absolute_difference_as_percent_of_the_mean_size": 9.3, "mean_absolute_difference_in_changes_between_members_as_percent_of_their_mean_size": 10.0}, "RPBE against r²SCAN": {"on_each_member's_sign": {"agree": 7, "disagree": 0, "too_close_to_tell": 1}, "on_each_pair's_order": {"agree": 26, "disagree": 0, "too_close_to_tell": 2}, "mean_difference": 0.0425, "mean_absolute_difference_as_percent_of_the_mean_size": 11.1, "mean_absolute_difference_in_changes_between_members_as_percent_of_their_mean_size": 13.2}}}]}